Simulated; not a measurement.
{"material": "R-3m MoB₂(01-12) on Fm-3m Rb₂SnCl₆(111)", "family": "metals on semiconductors and insulators", "design": {"substrate": "Rb2SnCl6", "film": "MoB2", "fit": 1}, "method": "One abrupt interface between two stoichiometric slabs in vacuum, at 0 K, with the film strained to the substrate. Indices are on the axes of each space group's standard setting. Each crystal was relaxed beforehand in r²SCAN+rVV10 in VASP. The learned potential PET-MAD ranked its faces and endings, and with D3 chose the arrangement, and but for magnetic metals and some other magnets set the film's thinning and inner displacements and each slab's far face, which DFT holds as they are. r²SCAN+rVV10 in our DFT code (PAW, 480 eV, dipole correction) relaxed up to 6 Å on each side of the interface, and the same atoms of each slab alone, for up to three pairs of endings. The values are those of the pair with the highest work of separation less the cost of its two cuts, which is the potential's less what the bare slabs gain in DFT. Band edges are those of the unstrained bulk crystals in HSE06, plus any spin–orbit shift from r²SCAN in VASP, lined up by the atoms' potentials in each slab's middle, and followed to the interface along any field there.", "check_against_measurements": {"summary": "The barriers were compared with published measurements on 249 pairs, whatever face was measured and with a pair's two barriers related by its measured gap, and were 0.45 eV off for electrons and 0.53 for holes (root mean square), with the largest misses on wide gaps. Their differences between two substrates under one metal beat predicting none, though for electrons only narrowly without the gaps of over 5 eV, but those between two metals on one substrate didn't: they were 0.44 eV off against 0.38, though 70% of those measured at 0.2 eV or more had the right sign. The works were compared with those of 62 pairs, mostly from liquid drops on ceramics or glass and then raised by 28% (the median by which the solid metals' calculated surface energies exceed their liquids' measured surface tensions), and were 0.76 J/m² too high on average, most of all on nitrides, SiC and diamond, and their differences were worse than predicting none (1.04 against 0.54 J/m²). The dipole is unchecked. Where two metals' barriers were calculated to differ by 0.65 eV or more, the measured difference was typically a third of that, so a ranking of metals is the calculation's, and may not hold in real contacts. The 25 electron barriers that were calculated at 0.6 eV or less, with 1.5 eV or more for holes, were 0.5 eV too low on average. About a fifth of the library was added after this comparison: most of its magnets, ordered alloys and semimetals, every crystal of over 24 atoms, and those with Pr, Nd or a noble gas. Eleven electron barriers with those metals, seven of them Cr's, were then 0.77 eV off, or 0.43 without Cr on BN, which was 2.2 eV too low. Three more were stopped unfinished.", "properties": {"electron barrier": {"bar": "missed, with an error in a change of substrate of 0.63 eV, against a bar of 0.40 and 1.31 for predicting no change", "least_change_taken_as_resolved": "0.65 eV"}, "hole barrier": {"bar": "missed, with an error in a change of substrate of 0.80 eV, against a bar of 0.40 and 1.71 for predicting no change", "least_change_taken_as_resolved": "0.8 eV"}}, "failed": {"a barrier's change between two metals on one substrate": "an error of 0.44 eV, against a bar of 0.40 and 0.38 for predicting no change", "work of separation": "an error in a change of 1.04 J/m², against a bar of 0.45 and 0.54 for predicting no change"}}, "known_limit": "Against measurements of liquid metals on crystals with a gap, this method's works of separation did worse than predicting no change. They are those of ideal, clean faces, and can be many times the measured ones, above all on diamond, SiC and nitrides. Our DFT code often warns that a k-mesh, which is shifted off Γ, lacks the crystal's symmetry. For 107 bulk crystals with that warning, the HSE06 gaps were within 0.1 eV of VASP's. Its effect on the slabs is untested.", "warnings": ["Nothing tests how far the two crystals would react in time, or whether this interface could be grown. Other faces, endings or oxygen contents can give very different values."], "caution": "Some of these results are doubtful; see the notes after them.", "substrate": {"formula": "Rb2SnCl6", "space_group": "Fm-3m", "lattice_lengths_A": [10.023, 10.023, 10.023], "face": "(111)", "cells_in_the_ending": 1, "outer_planes_before_relaxing": "RbCl₃, Sn at 1.4 Å, RbCl₃ at 2.9 Å", "on_the_relaxed_bare_face": "each element's outermost atom lies at a depth of 0.0 Å for Cl, 0.2 Å for Rb and 1.4 Å for Sn", "hse06_gap_eV": 3.78, "r2scan_rvv10_gap_without_spin_orbit_coupling_eV": 2.93, "spin_orbit_coupling_included": true, "bare_ionisation_energy_eV": 7.71, "bare_electron_affinity_eV": 3.94}, "film": {"formula": "MoB2", "space_group": "R-3m", "lattice_lengths_A": [3.009, 3.009, 20.905], "face": "(01-12)", "cells_in_the_ending": 1, "outer_planes_before_relaxing": "Mo, B₂ at 0.5 Å, B₂ at 1.3 Å, Mo at 1.8 Å", "on_the_relaxed_bare_face": "each element's outermost atom lies at a depth of 0.0 Å for Mo and 0.2 Å for B", "note": "The lattice lengths are the unstrained crystal's, and the bare levels the strained film's.", "bare_work_function_eV": 4.22}, "fit": "4 cells of MoB₂(01-12) on 2 of Rb₂SnCl₆(111), with [01-1-1] along [10-1], in 87.0 Å² and 192 atoms; the film is strained by +2.0% and −1.3% in the plane and +0.1% along its normal", "values": {"electron_barrier_eV": 0.2, "hole_barrier_eV": 3.57, "work_of_separation_J_per_m2": 1.31, "shortest_distance_across_A": 1.92, "interface_dipole_eV": 0.09}, "standard_errors": {"electron_barrier_eV": 0.2, "hole_barrier_eV": 0.2, "interface_dipole_eV": 0.2}, "definitions": {"electron_barrier_eV": "The substrate's conduction edge less the Fermi level.", "hole_barrier_eV": "The Fermi level less the substrate's valence edge.", "work_of_separation_J_per_m2": "The energy to part the interface into two relaxed slabs, with the film still strained.", "shortest_distance_across_A": "The shortest distance between an atom of the substrate and one of the film.", "interface_dipole_eV": "How far joining raises the film's levels against the substrate's, from where a common vacuum level puts them.", "standard_errors": "Rough allowances for tied endings, a field in a slab, charge in r²SCAN's bands or a semimetal's gap on the k-mesh. They aren't statistical, and leave out the method's own error."}, "search": ["the learned potential PET-MAD, with D3's dispersion, relaxed 32 placings, and has a work of separation of 1.37 J/m² for this one", "Rb₂SnCl₆ ends, before relaxing and in one cell of its face, in RbCl₃, Sn at 1.4 Å, RbCl₃ at 2.9 Å", "MoB₂ ends, before relaxing and in one cell of its face, in Mo, B₂ at 0.5 Å, B₂ at 1.3 Å, Mo at 1.8 Å"], "other_endings": [], "bonding": "shortest distance across 1.92 Å (B–Cl, the film's atom first); contacts within 1.17 times their covalent radii and 0.7 Å of both atoms' shortest: B–Cl 3.4 per nm² at 1.92–2.01 Å, Mo–Cl 6.9 per nm² at 2.38–2.56 Å, B–Rb 3.4 per nm² at 3.44–3.55 Å", "structure": {"cell_A": [[7.087, 0.0, 0.0], [0.0, 12.275, 0.0], [0.0, 0.0, 50.4]], "symbols": "Rb Cl Cl Cl Sn Cl Cl Cl Rb Rb Cl Cl Cl Sn Cl Cl Cl Rb Rb Cl Cl Cl Sn Cl Cl Cl Rb Rb Cl Cl Cl Sn Cl Cl Cl Rb Rb Cl Cl Cl Sn Cl Cl Cl Rb Rb Cl Cl Cl Sn Cl Cl Cl Rb Rb Cl Cl Cl Sn Cl Cl Cl Rb Rb Cl Cl Cl Sn Cl Cl Cl Rb Mo B B B B Mo Mo B B B B Mo Mo B B B B Mo Mo B B B B Mo Mo B B B B Mo Mo B B B B Mo Mo B B B B Mo Mo B B B B Mo Mo B B B B Mo Mo B B B B Mo Mo B B B B Mo Mo B B B B Mo Mo B B B B Mo Mo B B B B Mo Mo B B B B Mo Mo B B B B Mo Mo B B B B Mo Mo B B B B Mo Mo B B B B Mo Mo B B B B Mo", "substrate_atoms": 72, "positions_from_the_learned_potential_A": [[7.09, 4.09, 7.8], [5.34, 1.0, 7.63], [3.54, 4.13, 7.63], [1.74, 1.01, 7.63], [0.0, 12.28, 9.01], [5.26, 5.15, 10.46], [7.08, 1.98, 10.46], [1.83, 5.14, 10.46], [3.54, 2.05, 10.53], [0.0, 0.0, 13.4], [1.82, 3.04, 13.44], [3.54, 0.05, 13.44], [5.27, 3.04, 13.44], [3.54, 2.05, 14.85], [5.27, 1.05, 16.26], [3.54, 4.04, 16.26], [1.82, 1.05, 16.26], [0.0, 4.09, 16.29], [3.54, 2.05, 19.19], [5.36, 5.09, 19.22], [0.0, 2.1, 19.22], [1.73, 5.09, 19.22], [0.0, 4.09, 20.63], [1.73, 3.09, 22.04], [0.0, 6.09, 22.04], [5.36, 3.09, 22.04], [0.0, 0.0, 22.08], [7.04, 4.24, 24.73], [5.09, 0.78, 25.29], [3.33, 4.03, 25.11], [1.48, 0.56, 25.08], [6.89, 0.1, 26.91], [5.43, 5.07, 29.81], [5.34, 1.9, 29.8], [2.12, 4.8, 28.92], [3.06, 1.95, 27.5], [3.54, 10.23, 7.8], [1.8, 7.14, 7.63], [7.09, 10.27, 7.63], [5.28, 7.15, 7.63], [3.55, 6.14, 9.01], [1.72, 11.28, 10.46], [3.54, 8.12, 10.46], [5.37, 11.28, 10.46], [0.0, 8.19, 10.53], [3.54, 6.14, 13.4], [5.36, 9.18, 13.44], [0.0, 6.19, 13.44], [1.73, 9.18, 13.44], [0.0, 8.18, 14.85], [1.73, 7.19, 16.26], [0.0, 10.18, 16.26], [5.36, 7.19, 16.26], [3.54, 10.23, 16.29], [0.0, 8.18, 19.19], [1.82, 11.23, 19.22], [3.54, 8.23, 19.22], [5.27, 11.23, 19.22], [3.54, 10.23, 20.63], [5.27, 9.23, 22.04], [3.54, 12.22, 22.04], [1.82, 9.23, 22.04], [3.54, 6.14, 22.08], [3.44, 10.0, 25.0], [1.78, 7.07, 25.98], [6.68, 10.02, 26.25], [5.19, 7.12, 24.85], [3.91, 5.96, 26.73], [2.35, 11.2, 28.81], [3.82, 8.09, 28.86], [5.47, 10.97, 29.83], [0.29, 8.06, 28.79], [4.4, 0.35, 42.77], [6.0, 1.89, 42.5], [2.29, 0.35, 42.03], [3.01, 1.89, 41.78], [6.37, 0.35, 41.83], [0.85, 1.89, 41.13], [4.95, 1.89, 40.4], [6.61, 0.35, 39.98], [2.82, 1.88, 39.83], [3.63, 0.35, 39.18], [6.86, 1.89, 39.12], [1.48, 0.35, 38.65], [5.57, 0.35, 37.88], [0.17, 1.89, 37.42], [3.43, 0.36, 37.34], [4.26, 11.08, 36.66], [0.43, 0.35, 36.58], [2.12, 1.89, 36.12], [6.21, 11.09, 35.35], [0.83, 0.36, 34.89], [4.06, 1.89, 34.83], [4.89, 0.35, 34.16], [1.07, 11.1, 34.03], [2.76, 0.35, 33.59], [6.85, 0.36, 32.89], [1.3, 1.89, 32.18], [4.7, 0.35, 32.31], [5.49, 11.09, 31.72], [1.71, 0.36, 31.55], [3.32, 1.89, 31.24], [4.4, 3.42, 42.77], [6.0, 4.96, 42.5], [2.29, 3.42, 42.03], [3.01, 4.95, 41.78], [6.37, 3.42, 41.83], [0.85, 4.96, 41.13], [4.95, 4.95, 40.4], [6.61, 3.42, 39.98], [2.82, 4.95, 39.83], [3.63, 3.42, 39.18], [6.86, 4.95, 39.12], [1.48, 3.42, 38.65], [5.57, 3.42, 37.88], [0.17, 4.96, 37.42], [3.43, 3.43, 37.34], [4.26, 1.88, 36.66], [0.43, 3.42, 36.58], [2.12, 4.96, 36.12], [6.21, 1.89, 35.35], [0.83, 3.42, 34.89], [4.06, 4.95, 34.83], [4.89, 3.42, 34.16], [1.08, 1.89, 34.04], [2.76, 3.42, 33.6], [6.84, 3.42, 32.89], [1.32, 4.96, 32.21], [4.7, 3.43, 32.31], [5.49, 1.89, 31.73], [1.7, 3.42, 31.56], [3.29, 4.95, 31.12], [4.4, 6.49, 42.77], [6.0, 8.02, 42.5], [2.29, 6.49, 42.03], [3.01, 8.02, 41.78], [6.37, 6.49, 41.83], [0.85, 8.02, 41.13], [4.95, 8.02, 40.4], [6.61, 6.49, 39.98], [2.82, 8.02, 39.83], [3.63, 6.49, 39.18], [6.86, 8.02, 39.12], [1.48, 6.49, 38.65], [5.57, 6.49, 37.88], [0.17, 8.03, 37.42], [3.43, 6.5, 37.34], [4.26, 4.95, 36.66], [0.43, 6.49, 36.58], [2.12, 8.03, 36.12], [6.21, 4.96, 35.35], [0.82, 6.49, 34.88], [4.06, 8.03, 34.82], [4.88, 6.48, 34.17], [1.07, 4.96, 34.04], [2.74, 6.48, 33.61], [6.84, 6.51, 32.87], [1.35, 8.03, 32.21], [4.67, 6.45, 32.31], [5.48, 4.96, 31.71], [1.71, 6.49, 31.56], [3.34, 8.03, 31.19], [4.4, 9.56, 42.77], [6.0, 11.09, 42.5], [2.29, 9.56, 42.03], [3.01, 11.09, 41.78], [6.37, 9.56, 41.83], [0.85, 11.09, 41.13], [4.95, 11.09, 40.4], [6.61, 9.56, 39.98], [2.82, 11.09, 39.83], [3.63, 9.56, 39.18], [6.86, 11.09, 39.12], [1.48, 9.56, 38.65], [5.57, 9.55, 37.88], [0.17, 11.09, 37.42], [3.43, 9.56, 37.34], [4.26, 8.02, 36.66], [0.43, 9.56, 36.58], [2.12, 11.1, 36.12], [6.21, 8.02, 35.35], [0.82, 9.56, 34.88], [4.06, 11.1, 34.83], [4.88, 9.57, 34.17], [1.08, 8.03, 34.04], [2.75, 9.58, 33.61], [6.84, 9.55, 32.88], [1.32, 11.1, 32.2], [4.67, 9.6, 32.31], [5.38, 8.03, 31.97], [1.71, 9.57, 31.56], [3.3, 11.1, 31.11]], "relaxed_positions_A": [[7.09, 4.09, 7.8], [5.34, 1.0, 7.63], [3.54, 4.13, 7.63], [1.74, 1.01, 7.63], [0.0, 12.28, 9.01], [5.26, 5.15, 10.46], [7.08, 1.98, 10.46], [1.83, 5.14, 10.46], [3.54, 2.05, 10.53], [0.0, 0.0, 13.4], [1.82, 3.04, 13.44], [3.54, 0.05, 13.44], [5.27, 3.04, 13.44], [3.54, 2.05, 14.85], [5.27, 1.05, 16.26], [3.54, 4.04, 16.26], [1.82, 1.05, 16.26], [0.0, 4.09, 16.29], [3.54, 2.05, 19.19], [5.36, 5.09, 19.22], [0.0, 2.1, 19.22], [1.73, 5.09, 19.22], [0.0, 4.09, 20.63], [1.73, 3.09, 22.04], [0.0, 6.09, 22.04], [5.36, 3.09, 22.04], [0.0, 0.0, 22.08], [7.06, 4.24, 24.78], [5.14, 0.77, 25.25], [3.33, 4.03, 25.03], [1.52, 0.55, 25.06], [6.92, 0.11, 26.91], [5.49, 5.08, 29.8], [5.35, 1.89, 29.76], [2.15, 4.76, 28.81], [3.11, 1.95, 27.46], [3.54, 10.23, 7.8], [1.8, 7.14, 7.63], [7.09, 10.27, 7.63], [5.28, 7.15, 7.63], [3.55, 6.14, 9.01], [1.72, 11.28, 10.46], [3.54, 8.12, 10.46], [5.37, 11.28, 10.46], [0.0, 8.19, 10.53], [3.54, 6.14, 13.4], [5.36, 9.18, 13.44], [0.0, 6.19, 13.44], [1.73, 9.18, 13.44], [0.0, 8.18, 14.85], [1.73, 7.19, 16.26], [0.0, 10.18, 16.26], [5.36, 7.19, 16.26], [3.54, 10.23, 16.29], [0.0, 8.18, 19.19], [1.82, 11.23, 19.22], [3.54, 8.23, 19.22], [5.27, 11.23, 19.22], [3.54, 10.23, 20.63], [5.27, 9.23, 22.04], [3.54, 12.22, 22.04], [1.82, 9.23, 22.04], [3.54, 6.14, 22.08], [3.44, 10.01, 25.1], [1.79, 7.06, 25.97], [6.69, 10.02, 26.27], [5.18, 7.13, 24.81], [3.91, 5.92, 26.69], [2.4, 11.26, 28.7], [3.81, 8.12, 28.84], [5.53, 10.96, 29.82], [0.25, 8.03, 28.82], [4.38, 0.35, 42.76], [5.99, 1.89, 42.49], [2.27, 0.35, 42.02], [2.99, 1.89, 41.77], [6.36, 0.35, 41.82], [0.83, 1.89, 41.12], [4.93, 1.89, 40.39], [6.6, 0.35, 39.97], [2.8, 1.89, 39.82], [3.62, 0.35, 39.17], [6.85, 1.89, 39.11], [1.46, 0.35, 38.64], [5.56, 0.35, 37.88], [0.16, 1.89, 37.41], [3.42, 0.36, 37.33], [4.24, 11.09, 36.65], [0.41, 0.35, 36.57], [2.1, 1.89, 36.11], [6.2, 11.09, 35.34], [0.82, 0.36, 34.87], [4.05, 1.89, 34.8], [4.87, 0.35, 34.14], [1.08, 11.1, 34.01], [2.75, 0.36, 33.56], [6.86, 0.36, 32.88], [1.29, 1.89, 32.12], [4.69, 0.35, 32.29], [5.46, 11.09, 31.73], [1.71, 0.36, 31.51], [3.31, 1.89, 31.21], [4.38, 3.42, 42.76], [5.99, 4.96, 42.49], [2.27, 3.42, 42.02], [2.99, 4.96, 41.77], [6.36, 3.42, 41.82], [0.83, 4.96, 41.12], [4.93, 4.96, 40.39], [6.6, 3.42, 39.97], [2.8, 4.95, 39.82], [3.62, 3.42, 39.17], [6.85, 4.95, 39.11], [1.46, 3.42, 38.64], [5.56, 3.42, 37.88], [0.16, 4.96, 37.41], [3.42, 3.43, 37.33], [4.24, 1.88, 36.65], [0.41, 3.42, 36.57], [2.1, 4.96, 36.11], [6.2, 1.89, 35.34], [0.82, 3.42, 34.88], [4.05, 4.95, 34.81], [4.87, 3.42, 34.14], [1.09, 1.89, 34.01], [2.75, 3.42, 33.57], [6.86, 3.42, 32.88], [1.31, 4.95, 32.15], [4.69, 3.43, 32.3], [5.46, 1.89, 31.77], [1.71, 3.42, 31.52], [3.29, 4.94, 31.08], [4.38, 6.49, 42.76], [5.99, 8.03, 42.49], [2.27, 6.49, 42.02], [2.99, 8.02, 41.77], [6.36, 6.49, 41.82], [0.83, 8.03, 41.12], [4.93, 8.02, 40.39], [6.6, 6.49, 39.97], [2.8, 8.02, 39.82], [3.62, 6.49, 39.17], [6.85, 8.02, 39.11], [1.46, 6.49, 38.64], [5.56, 6.49, 37.88], [0.16, 8.03, 37.41], [3.42, 6.5, 37.33], [4.24, 4.95, 36.65], [0.41, 6.49, 36.57], [2.1, 8.03, 36.11], [6.2, 4.96, 35.34], [0.82, 6.49, 34.87], [4.05, 8.03, 34.81], [4.86, 6.49, 34.16], [1.07, 4.96, 34.02], [2.74, 6.48, 33.58], [6.86, 6.5, 32.86], [1.38, 8.03, 32.18], [4.66, 6.46, 32.3], [5.45, 4.96, 31.73], [1.73, 6.48, 31.52], [3.34, 8.03, 31.17], [4.38, 9.56, 42.76], [5.99, 11.09, 42.49], [2.27, 9.56, 42.02], [2.99, 11.09, 41.77], [6.36, 9.56, 41.82], [0.83, 11.09, 41.12], [4.93, 11.09, 40.39], [6.6, 9.56, 39.97], [2.8, 11.09, 39.82], [3.62, 9.56, 39.17], [6.85, 11.09, 39.11], [1.46, 9.56, 38.64], [5.56, 9.55, 37.88], [0.16, 11.1, 37.41], [3.42, 9.56, 37.33], [4.24, 8.02, 36.65], [0.41, 9.56, 36.57], [2.1, 11.1, 36.11], [6.19, 8.03, 35.35], [0.82, 9.56, 34.87], [4.05, 11.11, 34.81], [4.86, 9.56, 34.16], [1.09, 8.03, 34.02], [2.74, 9.57, 33.57], [6.86, 9.55, 32.86], [1.31, 11.1, 32.14], [4.66, 9.59, 32.3], [5.39, 8.03, 32.01], [1.73, 9.58, 31.51], [3.3, 11.12, 31.06]], "largest_force_eV_per_A": 0.047}, "notes_on_the_results": {"warnings": ["The Fermi level has reached r²SCAN's own conduction band, whose carriers hold it back, so the barriers are less sure. The edges are read just behind the relaxed atoms.", "The joined cell has rearranged, moving an atom of Cl in Rb₂SnCl₆ by 2.6 Å, and another search could end elsewhere.", "The crystals have begun to react or mix, and the values include that. These atoms have lost at least half of their shortest bonds to their own crystal, and are bonded to the other: 3 Cl of Rb₂SnCl₆ (from Sn to B) and 1 Cl of Rb₂SnCl₆ (from Sn to Mo)."]}, "run_times": ["structure search with the learned potential PET-MAD and D3 (192 atoms): 434 s on 16 vCPUs (AMD EPYC).", "r²SCAN+rVV10 potentials and edges of a bulk crystal in our DFT code (9 atoms): 10 s on 16 vCPUs (AMD EPYC).", "HSE06 band edges of a bulk crystal in our DFT code (9 atoms): 7 s on 16 vCPUs (AMD EPYC).", "r²SCAN+rVV10 relaxation of a slab in our DFT code, 3 runs (72 to 192 atoms): 51 to 389 s each on 16 vCPUs (AMD EPYC, Intel Xeon).", "r²SCAN+rVV10 single point of a slab in our DFT code (192 atoms): 293 s on 60 vCPUs (Intel Xeon).", "r²SCAN+rVV10 single point of a slab in our DFT code, 2 runs (72 to 120 atoms): 95 to 103 s each on 16 vCPUs (AMD EPYC, Intel Xeon)."]}